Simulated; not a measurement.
{"material": "I4/mmm Rb₂HgO₂(001) on Fd-3m Ge(100)", "family": "junctions of semiconductors and insulators", "design": {"substrate": "Ge", "film": "Rb2HgO2", "fit": 1}, "method": "One abrupt interface between two stoichiometric slabs in vacuum, at 0 K, with the film strained to the substrate. Indices are on the axes of each space group's standard setting. Each crystal was relaxed beforehand in r²SCAN+rVV10 in VASP. The learned potential PET-MAD ranked its faces and endings, and with D3 chose the arrangement, and but for magnetic metals and some other magnets set the film's thinning and inner displacements and each slab's far face, which DFT holds as they are. r²SCAN+rVV10 in our DFT code (PAW, 480 eV, dipole correction) relaxed up to 6 Å on each side of the interface, and the same atoms of each slab alone, for up to three pairs of endings. The values are those of the pair with the highest work of separation less the cost of its two cuts, which is the potential's less what the bare slabs gain in DFT. Band edges are those of the unstrained bulk crystals in HSE06, plus any spin–orbit shift from r²SCAN in VASP, lined up by the atoms' potentials in each slab's middle, and followed to the interface along any field there.", "check_against_measurements": {"summary": "The valence offsets were compared with published measurements on 103 pairs, whatever face was measured, and the conduction offsets on 40, many of them derived from measured gaps. They were 0.91 and 0.93 eV off (root mean square). Half of the valence offsets were within 0.38 eV, but 19 missed by over 1 eV, and the worst by 3.9 eV. Sorted afterwards, those with a face that is said to be made neutral by a partly filled plane, or with a warning of a field, did no better than predicting no change, and those with a gap of over 6 eV were about 1.2 eV off. The work and the dipole are unchecked. About a fifth of the library was added after this comparison: most of its magnets, ordered alloys and semimetals, every crystal of over 24 atoms, and those with Pr, Nd or a noble gas.", "properties": {"valence offset": {"bar": "missed, with a mean error in a change of 0.92 eV, against a bar of 0.35 and 1.76 for predicting no change", "least_change_taken_as_resolved": "0.95 eV"}, "conduction offset": {"bar": "missed, with a mean error in a change of 0.70 eV, against a bar of 0.35 and 1.42 for predicting no change", "least_change_taken_as_resolved": "0.95 eV"}}}, "known_limit": "Our DFT code often warns that a k-mesh, which is shifted off Γ, lacks the crystal's symmetry. For 107 bulk crystals with that warning, the HSE06 gaps were within 0.1 eV of VASP's. Its effect on the slabs is untested.", "warnings": ["Nothing tests how far the two crystals would react in time, or whether this interface could be grown. Other faces, endings or oxygen contents can give very different values."], "caution": "Some of these results are doubtful; see the notes after them.", "substrate": {"formula": "Ge", "space_group": "Fd-3m", "lattice_lengths_A": [5.658, 5.658, 5.658], "face": "(100)", "cells_in_the_ending": 1, "outer_planes_before_relaxing": "Ge, Ge at 1.4 Å, Ge at 2.8 Å", "hse06_gap_eV": 0.67, "r2scan_rvv10_gap_without_spin_orbit_coupling_eV": 0.44, "spin_orbit_coupling_included": true, "bare_ionisation_energy_eV": 4.65, "bare_electron_affinity_eV": 3.98}, "film": {"formula": "Rb2HgO2", "space_group": "I4/mmm", "lattice_lengths_A": [4.087, 4.087, 14.263], "face": "(001)", "cells_in_the_ending": 1, "outer_planes_before_relaxing": "Rb, O at 0.4 Å, Hg at 2.4 Å", "on_the_relaxed_bare_face": "each element's outermost atom lies at a depth of 0.0 Å for Rb, 0.5 Å for O and 2.5 Å for Hg", "note": "The lattice lengths are the unstrained crystal's, and the bare levels the strained film's.", "hse06_gap_eV": 3.39, "r2scan_rvv10_gap_without_spin_orbit_coupling_eV": 2.46, "spin_orbit_coupling_included": true, "bare_ionisation_energy_eV": 3.43, "bare_electron_affinity_eV": 0.04}, "fit": "1 cell of Rb₂HgO₂(001) on 1 of Ge(100), with [100] along [011], in 16.0 Å² and 33 atoms; the film is strained by −2.1% and −2.1% in the plane and +1.3% along its normal", "values": {"valence_offset_eV": -0.53, "conduction_offset_eV": 2.19, "work_of_separation_J_per_m2": 0.94, "shortest_distance_across_A": 1.71, "interface_dipole_eV": -1.76, "alignment": "straddling (type I), with the lower conduction edge in Ge and the higher valence edge in Ge"}, "standard_errors": {}, "definitions": {"valence_offset_eV": "The film's valence edge less the substrate's.", "conduction_offset_eV": "The film's conduction edge less the substrate's.", "work_of_separation_J_per_m2": "The energy to part the interface into two relaxed slabs, with the film still strained.", "shortest_distance_across_A": "The shortest distance between an atom of the substrate and one of the film.", "interface_dipole_eV": "How far joining raises the film's levels against the substrate's, from where a common vacuum level puts them."}, "search": ["the learned potential PET-MAD, with D3's dispersion, relaxed 32 placings, and has a work of separation of 0.77 J/m² for this one", "Ge ends, before relaxing and in one cell of its face, in Ge, Ge at 1.4 Å, Ge at 2.8 Å", "Rb₂HgO₂ ends, before relaxing and in one cell of its face, in Rb, O at 0.4 Å, Hg at 2.4 Å", "the far face of Ge, away from the interface, is capped with hydrogen, which the count of atoms includes"], "other_endings": [], "bonding": "shortest distance across 1.71 Å (O–Ge, the film's atom first); contacts within 1.17 times their covalent radii and 0.7 Å of both atoms' shortest: O–Ge 6.2 per nm² at 1.71 Å", "structure": {"cell_A": [[4.001, 0.0, 0.0], [0.0, 4.001, 0.0], [0.0, 0.0, 56.0]], "symbols": "Ge Ge Ge Ge Ge Ge Ge Ge Ge Ge Ge Ge Ge Ge Ge Ge H H Rb O Hg O Rb Rb O Hg O Rb Rb O Hg O Rb", "substrate_atoms": 18, "positions_from_the_learned_potential_A": [[0.01, 2.01, 7.46], [0.0, 0.01, 8.84], [2.0, 0.0, 10.25], [2.0, 2.0, 11.67], [-0.0, 2.0, 13.09], [-0.0, 4.0, 14.5], [2.0, 4.0, 15.91], [2.0, 2.0, 17.33], [0.0, 2.0, 18.74], [0.0, 0.0, 20.16], [2.0, -0.0, 21.57], [2.0, 2.0, 22.99], [4.0, 2.0, 24.41], [0.05, 0.0, 25.84], [2.05, 0.0, 27.3], [1.14, 2.0, 28.49], [1.19, 2.02, 6.52], [2.81, 2.01, 6.52], [3.5, 0.02, 49.48], [1.5, 2.02, 48.94], [1.49, 2.02, 46.97], [1.49, 2.01, 45.0], [3.49, 0.01, 44.55], [1.49, 2.01, 42.2], [3.49, 0.01, 41.75], [3.49, 0.01, 39.76], [3.49, 0.01, 37.78], [1.49, 2.01, 37.32], [3.49, 0.01, 34.98], [1.49, 2.01, 34.43], [1.51, 2.01, 32.47], [1.54, 2.01, 30.41], [3.45, 0.01, 30.39]], "relaxed_positions_A": [[0.01, 2.01, 7.46], [0.0, 0.01, 8.84], [2.0, 0.0, 10.25], [2.0, 2.0, 11.67], [0.0, 2.0, 13.09], [0.0, 4.0, 14.5], [2.0, 4.0, 15.91], [2.0, 2.0, 17.33], [0.0, 2.0, 18.74], [0.0, 0.0, 20.16], [2.0, 0.0, 21.57], [2.0, 2.0, 22.99], [4.0, 2.0, 24.4], [0.05, 0.0, 25.82], [2.06, 0.0, 27.3], [1.39, 2.0, 28.54], [1.19, 2.02, 6.52], [2.81, 2.01, 6.52], [3.51, 0.01, 50.81], [1.51, 2.02, 50.27], [1.51, 2.01, 48.3], [1.5, 2.01, 46.33], [3.51, 0.01, 45.88], [1.5, 2.01, 43.53], [3.51, 0.01, 43.08], [3.51, 0.01, 41.09], [3.51, 0.01, 39.11], [1.5, 2.01, 38.65], [3.51, 0.01, 36.31], [1.49, 2.01, 35.88], [1.55, 2.01, 33.8], [1.31, 2.0, 30.26], [3.39, 0.0, 31.09]], "largest_force_eV_per_A": 0.027}, "notes_on_the_results": {"warnings": ["Alone, the slab of Ge has states deep in its gap, as a face that isn't fully reconstructed does. Its bare levels, the dipole and the work may therefore be far from a real surface's, and so may the line-up where the crystals hardly bond.", "The joined cell has next to no gap in r²SCAN, so the offsets depend on how the states there are filled.", "The joined cell has rearranged, moving an atom of O in Rb₂HgO₂ by 1.6 Å, and another search could end elsewhere.", "The crystals have begun to react or mix, and the values include that. These atoms have lost at least half of their shortest bonds to their own crystal, and are bonded to the other: 1 O of Rb₂HgO₂ (from Hg to Ge)."]}, "run_times": ["structure search with the learned potential PET-MAD and D3 (33 atoms): 109 s on 16 vCPUs (AMD EPYC).", "r²SCAN+rVV10 potentials and edges of a bulk crystal in our DFT code, 2 runs (2 to 5 atoms): 3 to 5 s each on 16 vCPUs (AMD EPYC).", "HSE06 band edges of a bulk crystal in our DFT code, 2 runs (2 to 5 atoms): 4 to 8 s each on 16 vCPUs (AMD EPYC).", "r²SCAN+rVV10 relaxation of a slab in our DFT code (33 atoms): 300 s on 16 vCPUs (AMD EPYC).", "r²SCAN+rVV10 single point of a slab in our DFT code, 3 runs (15 to 33 atoms): 15 to 51 s each on 16 vCPUs (AMD EPYC, Intel Xeon).", "r²SCAN+rVV10 relaxation of a slab in our DFT code, 2 runs (15 to 18 atoms): 52 to 105 s each on 16 vCPUs (AMD EPYC, Intel Xeon)."]}